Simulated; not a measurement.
{"formula": "AgTiPS5", "space_group": "P-1", "property": "Bader charges", "method": {"name": "r²SCAN+rVV10, with Bader's analysis of the density", "program": "our DFT code", "known_error": "In our tests on over 100 crystals, our DFT code's and VASP's mean charges of an element differed by 0.01 e in the median, and by about 0.3 e at most, in perchlorates, where our DFT code's match a calculation with all the electrons."}, "notes": ["Sites are numbered by element in the order of the structure's list, and are given only where an element's atoms differ by 0.05 e or more.", "A Bader charge is not an oxidation state: in a salt it's usually smaller, and in an alloy it also counts how the atoms share the space.", "Our own script averages the atoms' charges, and gives any maximum of the density on a bond between two like atoms of a non-metal or metalloid to those atoms.", "The remaining notes are on the crystal's structure and ground state.", "r²SCAN+rVV10 puts Cu's and Ag's filled d levels too high, so such a compound's gap is typically 0.6 to 1.1 eV too narrow, and can close."], "values": {"mean_charges_e": {"Ag": 0.43, "Ti": 1.83, "P": 1.67, "S": -0.79}, "charges_of_unlike_sites_e": {"P1": 1.65, "P2": 1.7, "S1": -0.82, "S2": -0.85, "S3": -0.81, "S4": -0.73, "S5": -0.73, "S6": -0.73, "S7": -0.72, "S8": -0.81, "S9": -0.84, "S10": -0.83}, "mean_basin_volumes_Å3": {"Ag": 20.7, "Ti": 9.0, "P": 9.8, "S": 27.6}}, "structure": {"cell": {"a": 7.165, "b": 6.965, "c": 15.12, "alpha": 78.57, "beta": 89.7, "gamma": 77.27}, "sites": [["Ag", "2i", 0.0471, 0.2824, 0.3679], ["Ag", "2i", 0.4467, 0.7542, 0.8471], ["Ti", "2i", 0.2258, 0.4987, 0.5], ["Ti", "2i", 0.2731, 0.5024, -0.0002], ["P", "2i", 0.0648, 0.2019, 0.1395], ["P", "2i", 0.461, 0.6693, 0.6352], ["S", "2i", 0.0024, 0.4855, 0.8853], ["S", "2i", 0.0517, 0.2484, 0.5393], ["S", "2i", 0.0986, 0.0426, 0.2637], ["S", "2i", 0.1486, 0.859, 0.9355], ["S", "2i", 0.273, 0.5259, 0.3375], ["S", "2i", 0.2813, 0.4701, 0.6635], ["S", "2i", 0.3037, 0.1447, 0.0621], ["S", "2i", 0.4111, 0.9104, 0.6885], ["S", "2i", 0.4426, 0.7535, 0.4961], ["S", "2i", 0.4749, 0.6143, 0.0899]], "relaxed_in": "r²SCAN+rVV10", "starting_structure": "a guess, made by putting other elements into another crystal's structure, and relaxing or resizing it with learned potentials"}, "ground_state": {"method": "r²SCAN+rVV10", "program": "our DFT code", "energy_above_hull_meV_per_atom": 9, "magnetic_order": "none"}, "run_times": {"this_property": ["Our DFT code, r²SCAN+rVV10 single point with Bader charges (32 atoms, 60 k-points): 60 s on 16 vCPUs (AMD EPYC)."]}}